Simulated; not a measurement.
{"reaction": "SnCl2 + CH3CH(CH3)OH → Sn(CH3CH(CH3)O)Cl + HCl", "what": "Protolysis in the gas: the CH3CH(CH3)O of CH3CH(CH3)OH takes the place of Cl on Sn, and that leaves with its H.", "abbreviations": {"CH3CH(CH3)O": "isopropoxide"}, "about": "One reaction of two uncharged molecules in the gas. The first is a precursor for atomic layer or chemical vapour deposition, a fragment of one or the product of its earlier exchanges, and the other a co-reactant, etchant, by-product or radical that it may meet. Such reactions run where doses overlap, and are only analogues of those on a surface. The reaction was listed by rule, so the same pair may react faster in another way, and its molecules may never have been made. Each is taken as a monomer, though some, such as BH3 and many of Al's, dimerise. Formulas show which atoms are joined, and no multiple bonds.", "method": {"program": "PySCF 2.15.1, in Gaussian basis sets with density fitting. Elements beyond Kr have scalar-relativistic core potentials, and lighter ones no relativity.", "search": "The learned potential OrbMol-v2 searched each molecule's shapes, conformers and spins. It sought the path from random guesses with the bonds half made, and by drawing the free molecules together, and followed each saddle down on both sides. Isomers of one complex are taken to interconvert freely.", "structures": "The lowest few forms of each molecule and the lowest path's saddles were relaxed in ωB97X-D3(BJ), in def2-TZVP with def2-SVP on C and H. So were that path's intermediates, and the reactants' complex and the deepest one where the potential binds them by over 34 kJ/mol, in one whole spin. That functional also gave the harmonic vibrations (by finite differences), the dipoles, the Mayer bond orders and the Hirshfeld charges, whose free atoms are spherical, spin-restricted Hartree–Fock ones.", "energies": "Single points on those structures in def2-TZVPD, with no counterpoise correction. ωB97M-V is the main method, and each molecule has the spin that is lowest in it. Open shells are unrestricted, and so is a singlet saddle, pair's complex or molecule with a partly filled d shell, where ωB97X-D3(BJ) finds that lower. Those states were tested for stability only in that functional, from which the others start. The d⁰ molecules of Cr, Ru and Os were tested too, unless a doubt says otherwise, but are taken as open shells only where all four functionals prefer that by 8 kJ/mol or more, since exact exchange favours it. Other singlet molecules are restricted and untested. r²SCAN has no exact exchange, and usually puts barriers too low. Spin–orbit coupling is left out, but for the levels of free O, OH and halogen atoms, which are from separate first-order PBE0 runs in our DFT code.", "CCSD(T)": "On restricted Hartree–Fock orbitals with a frozen core, in def2-TZVPP, plus MP2's change on going to def2-QZVPP. It isn't extrapolated to a complete basis. Transition metals' outer s and p shells, and the d shells of Ga to Br and In to I, are correlated in these valence bases with no counterpoise correction, which overbinds their saddles and complexes (by up to 26 kJ/mol, or 39%, in a few tests in MP2).", "thermal_terms": "Ideal gases at 1 bar, of rigid rotors with unscaled harmonic vibrations, each in one conformer. The entropy of modes under about 100 cm⁻¹ is damped by Grimme's formula. All the methods share these terms.", "rates": "Transition-state theory from the free reactants over each saddle, with Eckart's tunnelling. That is in series with their meeting, as hard spheres 5 Å across, and with the products' parting, by detailed balance with such a meeting (or for a single product, with its falling apart at kT/h). They're forward rates, in the limit of high pressure, with any complex in a steady state. An error of 10 kJ/mol changes one eightfold at 300 °C. The shared entropies' error can be tenfold too, and isn't in the spread."}, "known_errors": ["Against measurements on small molecules, ωB97M-V missed three of our five marks. Its reaction enthalpies are off by 7 kJ/mol on average (8%) in 27 cases with no transition metal, which passed, and by 20 (24%) in 14 with one, which missed. Its 16 rates of abstraction are off threefold on average, which passed. Its 12 other rates are off twentyfold, and their changes between like cases by 106%, which missed. The worst are its only two of transition metals: Ti(NMe2)4 with NH3 is ten million times too slow, for no known reason, and Fe(CO)4 with H2, which changes spin, 20,000 times too fast. Its 20 activation energies are off by 7 kJ/mol (42%), which missed. In that order CCSD(T), which lacks that Ti case, is off by 6%, 16%, elevenfold, eightfold and 21%. Four more cases have no calculated rate. Nearly all the rates are of silanes and germanes, and none is of Mo, W, Ru, Rh or Ir, nor of an exchange between centres, a silylation, an addition to an oxo or a transfer of O.", "In 47 random cases with a rate, most of them small, a separate search from other random starts gave one over ten times higher in 1 (2%), by 300,000 times, and over ten times lower in 2.", "DFT refines only the potential's lowest saddle for a stage, unless that fails. "], "molecules": {"SnCl2": {"spin": "singlet", "reacting_bonds": ["Sn–Cl 2.35 Å, order 1.01"], "charges_e": ["Sn +0.49"], "dipole_D": 3.31, "symmetry_number": 2}, "CH3CH(CH3)OH": {"spin": "singlet", "reacting_bonds": ["H–O 0.96 Å, order 0.98"], "dipole_D": 1.7, "symmetry_number": 1}, "Sn(CH3CH(CH3)O)Cl": {"spin": "singlet", "reacting_bonds": ["Sn–O 1.95 Å, order 0.98"], "charges_e": ["Sn +0.50"], "dipole_D": 1.73, "symmetry_number": 1}, "HCl": {"spin": "singlet", "reacting_bonds": ["H–Cl 1.28 Å, order 0.99"], "dipole_D": 1.26, "symmetry_number": 1}}, "reaction_enthalpy_at_298_K_kJ_mol": {"ωB97M-V": 47.1, "PW6B95-D3(BJ)": 50.7, "PBE0-D3(BJ)": 52.6, "r²SCAN-D4": 46.7, "CCSD(T)": 39.6, "range": "13.0 kJ/mol, 27% of their mean size", "signs": "agree"}, "of_which_zero_point_kJ_mol": -10.9, "reaction_entropy_at_298_K_J_mol_K": -26.5, "ωB97M-V_reaction_free_energy_at_1_bar_kJ_mol": {"100 °C": 57.5, "200 °C": 60.9, "300 °C": 64.3, "400 °C": 67.7}, "paths": [{"whole_spin": "singlet", "tries": 72, "path": "The lowest found. A lower one may exist.", "stages": [{"no_barrier": "On the potential the free products can fall together into the reactants' complex with no barrier. ωB97X-D3(BJ) single points at 18 places on that approach, from +1 to -151 kJ/mol over those molecules in their lowest spins, show none over 4 kJ/mol, though one between two of them wouldn't show, and that functional and basis tend to bind more than ωB97M-V does."}], "lowest_complexes_found": [{"what": "the reactants' complex", "enthalpy_over_the_free_reactants_at_298_K_kJ_mol": {"ωB97M-V": -80.7, "PW6B95-D3(BJ)": -75.6, "PBE0-D3(BJ)": -77.6, "r²SCAN-D4": -80.9, "range": "5.3 kJ/mol, 7% of their mean size", "signs": "agree"}, "entropy_at_298_K_J_mol_K": -165.3, "parting": ["Sn–Cl 2.41 Å, order 0.85", "H–O 0.97 Å, order 0.92"], "forming": ["Sn–O 2.33 Å, order 0.30", "H–Cl 2.51 Å, order 0.05"], "charge_on_the_first_reactants_atoms_e": -0.21}]}], "rates": {"no_saddle": "The methods enter only by the reaction's free energy, so their agreement says nothing of the rate's error.", "°C": [100, 200, 300, 400], "log10_rate_constant_cm3_per_molecule_and_s": {"ωB97M-V": [-17.5, -16.1, -15.2, -14.5], "PW6B95-D3(BJ)": [-18.0, -16.5, -15.5, -14.8], "PBE0-D3(BJ)": [-18.2, -16.7, -15.7, -15.0], "r²SCAN-D4": [-17.4, -16.0, -15.1, -14.5], "CCSD(T)": [-16.4, -15.3, -14.5, -14.0], "range": [1.8, 1.4, 1.2, 1.0]}, "ωB97M-V_log10_chance_per_collision": [-8.0, -6.6, -5.8, -5.2], "ωB97M-V_limited_at_300_°C_by": "the products' parting, so this is only a ceiling, and the need to line up can make the real rate far lower"}, "run_times": ["search over shapes, conformers and spins, with the learned potential OrbMol-v2, 4 runs (2 to 13 atoms): 10 to 40 s each on 4 vCPUs (AMD EPYC, Intel Xeon).", "ωB97X-D3(BJ) relaxations and vibrations, and single points in four functionals, in PySCF, 3 runs (2 to 12 atoms): 8 to 201 s each on 4 vCPUs (AMD EPYC).", "ωB97X-D3(BJ) relaxations and vibrations, and single points in four functionals, in PySCF (13 atoms): 509 s on 8 vCPUs (AMD EPYC).", "search for a reaction's path, with the learned potential OrbMol-v2 (15 atoms): 383 s on 16 vCPUs (AMD EPYC).", "ωB97X-D3(BJ) single points along a path, in PySCF (15 atoms): 275 s on 8 vCPUs (Intel Xeon).", "ωB97X-D3(BJ) relaxation of a complex, its vibrations, and single points in four functionals, in PySCF (15 atoms): 834 s on 8 vCPUs (AMD EPYC).", "CCSD(T) in a triple-zeta basis, and MP2 in that and a quadruple-zeta one, in PySCF, 2 runs (2 to 3 atoms): 4 to 56 s each on 4 vCPUs (AMD EPYC).", "CCSD(T) in a triple-zeta basis, and MP2 in that and a quadruple-zeta one, in PySCF (12 atoms): 253 s on 8 vCPUs (Intel Xeon).", "CCSD(T) in a triple-zeta basis, and MP2 in that and a quadruple-zeta one, in PySCF (13 atoms): 1,304 s on 16 vCPUs (AMD EPYC)."]}